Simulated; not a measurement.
{"formula": "BaPtAl4Ge2", "space_group": "R-3m", "property": "Bader charges", "method": {"name": "r²SCAN, with Bader's analysis of the density", "program": "our DFT code", "known_error": "In our tests on over 100 crystals, our DFT code's and VASP's mean charges of an element differed by 0.01 e in the median, and by about 0.3 e at most, in perchlorates, where our DFT code's match a calculation with all the electrons."}, "notes": ["Sites are numbered by element in the order of the structure's list, and are given only where an element's atoms differ by 0.05 e or more.", "A Bader charge is not an oxidation state: in a salt it's usually smaller, and in an alloy it also counts how the atoms share the space.", "Our own script averages the atoms' charges, and gives any maximum of the density on a bond between two like atoms of a non-metal or metalloid to those atoms.", "Electrons between the atoms, as in an electride, count as an atom's unless the density has a maximum there.", "The values leave out spin–orbit coupling."], "values": {"mean_charges_e": {"Ba": 1.22, "Pt": -4.06, "Al": 1.84, "Ge": -2.25}, "charges_of_unlike_sites_e": {"Al1": 1.92, "Al2": 1.75}, "mean_basin_volumes_Å3": {"Ba": 28.1, "Pt": 38.9, "Al": 8.4, "Ge": 36.8}}, "structure": {"cell": {"a": 4.215, "c": 33.965}, "sites": [["Ba", "3a", 0, 0, 0], ["Pt", "3b", 0, 0, 0.5], ["Al", "6c", 0, 0, 0.1908], ["Al", "6c", 0, 0, 0.4249], ["Ge", "6c", 0, 0, 0.2668]], "relaxed_in": "r²SCAN", "starting_structure": "a guess, made by putting other elements into another crystal's structure, and relaxing or resizing it with learned potentials"}, "ground_state": {"method": "r²SCAN", "program": "our DFT code", "energy_above_hull_meV_per_atom": 1, "magnetic_order": "none"}, "run_times": {"this_property": ["Our DFT code, r²SCAN single point with Bader charges (8 atoms, 675 k-points): 20 s on 4 vCPUs (AMD EPYC)."]}}